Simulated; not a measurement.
{"material": "P6₃/mmc Mg(0001) on Pnma Sb₂S₃(100)", "family": "metals on semiconductors and insulators", "design": {"substrate": "Sb2S3", "film": "Mg", "fit": 1}, "method": "One abrupt interface between two stoichiometric slabs in vacuum, at 0 K, with the film strained to the substrate. Indices are on the axes of each space group's standard setting. Each crystal was relaxed beforehand in r²SCAN+rVV10 in VASP. The learned potential PET-MAD ranked its faces and endings, and with D3 chose the arrangement, and but for magnetic metals and some other magnets set the film's thinning and inner displacements and each slab's far face, which DFT holds as they are. r²SCAN+rVV10 in our DFT code (PAW, 480 eV, dipole correction) relaxed up to 6 Å on each side of the interface, and the same atoms of each slab alone, for up to three pairs of endings. The values are those of the pair with the highest work of separation less the cost of its two cuts, which is the potential's less what the bare slabs gain in DFT. Band edges are those of the unstrained bulk crystals in HSE06, plus any spin–orbit shift from r²SCAN in VASP, lined up by the atoms' potentials in each slab's middle, and followed to the interface along any field there.", "check_against_measurements": {"summary": "The barriers were compared with published measurements on 249 pairs, whatever face was measured and with a pair's two barriers related by its measured gap, and were 0.45 eV off for electrons and 0.53 for holes (root mean square), with the largest misses on wide gaps. Their differences between two substrates under one metal beat predicting none, though for electrons only narrowly without the gaps of over 5 eV, but those between two metals on one substrate didn't: they were 0.44 eV off against 0.38, though 70% of those measured at 0.2 eV or more had the right sign. The works were compared with those of 62 pairs, mostly from liquid drops on ceramics or glass and then raised by 28% (the median by which the solid metals' calculated surface energies exceed their liquids' measured surface tensions), and were 0.76 J/m² too high on average, most of all on nitrides, SiC and diamond, and their differences were worse than predicting none (1.04 against 0.54 J/m²). The dipole is unchecked. Where two metals' barriers were calculated to differ by 0.65 eV or more, the measured difference was typically a third of that, so a ranking of metals is the calculation's, and may not hold in real contacts. The 25 electron barriers that were calculated at 0.6 eV or less, with 1.5 eV or more for holes, were 0.5 eV too low on average. About a fifth of the library was added after this comparison: most of its magnets, ordered alloys and semimetals, every crystal of over 24 atoms, and those with Pr, Nd or a noble gas. Eleven electron barriers with those metals, seven of them Cr's, were then 0.77 eV off, or 0.43 without Cr on BN, which was 2.2 eV too low. Three more were stopped unfinished.", "properties": {"electron barrier": {"bar": "missed, with an error in a change of substrate of 0.63 eV, against a bar of 0.40 and 1.31 for predicting no change", "least_change_taken_as_resolved": "0.65 eV"}, "hole barrier": {"bar": "missed, with an error in a change of substrate of 0.80 eV, against a bar of 0.40 and 1.71 for predicting no change", "least_change_taken_as_resolved": "0.8 eV"}}, "failed": {"a barrier's change between two metals on one substrate": "an error of 0.44 eV, against a bar of 0.40 and 0.38 for predicting no change", "work of separation": "an error in a change of 1.04 J/m², against a bar of 0.45 and 0.54 for predicting no change"}}, "known_limit": "Against measurements of liquid metals on crystals with a gap, this method's works of separation did worse than predicting no change. They are those of ideal, clean faces, and can be many times the measured ones, above all on diamond, SiC and nitrides.", "warnings": ["Nothing tests how far the two crystals would react in time, or whether this interface could be grown. Other faces, endings or oxygen contents can give very different values."], "caution": "Some of these results are doubtful; see the notes after them.", "substrate": {"formula": "Sb2S3", "space_group": "Pnma", "lattice_lengths_A": [11.443, 3.839, 11.22], "face": "(100)", "cells_in_the_ending": 1, "outer_planes_before_relaxing": "S, SbS at 0.8 Å, SbS at 1.9 Å, SbS at 2.8 Å", "on_the_relaxed_bare_face": "each element's outermost atom lies at a depth of 0.0 Å for S and 0.7 Å for Sb", "hse06_gap_eV": 1.78, "r2scan_rvv10_gap_without_spin_orbit_coupling_eV": 1.47, "spin_orbit_coupling_included": true, "bare_ionisation_energy_eV": 5.79, "bare_electron_affinity_eV": 4.0}, "film": {"formula": "Mg", "space_group": "P6_3/mmc", "lattice_lengths_A": [3.142, 3.142, 5.236], "face": "(0001)", "cells_in_the_ending": 1, "outer_planes_before_relaxing": "Mg, Mg at 2.6 Å", "note": "The lattice lengths are the unstrained crystal's, and the bare levels the strained film's.", "bare_work_function_eV": 3.85}, "fit": "15 cells of Mg(0001) on 3 of Sb₂S₃(100), with [25-70] along [001], in 129.2 Å² and 195 atoms; the film is strained by +2.8% and −1.9% in the plane and −0.1% along its normal", "values": {"electron_barrier_eV": 0.48, "hole_barrier_eV": 1.31, "work_of_separation_J_per_m2": 1.32, "shortest_distance_across_A": 2.35, "interface_dipole_eV": -0.63}, "standard_errors": {}, "definitions": {"electron_barrier_eV": "The substrate's conduction edge less the Fermi level.", "hole_barrier_eV": "The Fermi level less the substrate's valence edge.", "work_of_separation_J_per_m2": "The energy to part the interface into two relaxed slabs, with the film still strained.", "shortest_distance_across_A": "The shortest distance between an atom of the substrate and one of the film.", "interface_dipole_eV": "How far joining raises the film's levels against the substrate's, from where a common vacuum level puts them."}, "search": ["the learned potential PET-MAD, with D3's dispersion, relaxed 32 placings, and has a work of separation of 1.13 J/m² for this one", "Sb₂S₃ ends, before relaxing and in one cell of its face, in S, SbS at 0.8 Å, SbS at 1.9 Å, SbS at 2.8 Å", "Mg ends, before relaxing and in one cell of its face, in Mg, Mg at 2.6 Å"], "other_endings": [], "bonding": "shortest distance across 2.35 Å (Mg–S, the film's atom first); contacts within 1.17 times their covalent radii and 0.7 Å of both atoms' shortest: Mg–S 17.8 per nm² at 2.35–2.79 Å, Mg–Sb 6.2 per nm² at 2.73–3.28 Å", "structure": {"cell_A": [[0.0, 11.22, 0.0], [-11.517, 0.0, 0.0], [0.0, 0.0, 48.0]], "symbols": "S Sb S S Sb Sb S S Sb S S Sb S S Sb Sb S S Sb S S Sb S S Sb Sb S S Sb S S Sb S S Sb Sb S S Sb S S Sb S S Sb Sb S S Sb S S Sb S S Sb Sb S S Sb S S Sb S S Sb Sb S S Sb S S Sb S S Sb Sb S S Sb S S Sb S S Sb Sb S S Sb S S Sb S S Sb Sb S S Sb S S Sb S S Sb Sb S S Sb S S Sb S S Sb Sb S S Sb S Mg Mg Mg Mg Mg Mg Mg Mg Mg Mg Mg Mg Mg Mg Mg Mg Mg Mg Mg Mg Mg Mg Mg Mg Mg Mg Mg Mg Mg Mg Mg Mg Mg Mg Mg Mg Mg Mg Mg Mg Mg Mg Mg Mg Mg Mg Mg Mg Mg Mg Mg Mg Mg Mg Mg Mg Mg Mg Mg Mg Mg Mg Mg Mg Mg Mg Mg Mg Mg Mg Mg Mg Mg Mg Mg", "substrate_atoms": 120, "positions_from_the_learned_potential_A": [[-6.73, 2.08, 6.83], [-4.81, 0.43, 7.52], [-4.81, 4.95, 7.57], [-6.72, 9.77, 8.64], [-6.73, 3.83, 8.76], [-4.8, 7.6, 9.51], [-4.8, 1.31, 9.79], [-6.72, 6.25, 10.54], [-6.73, 10.8, 10.88], [-4.8, 9.02, 11.56], [-6.72, 3.47, 12.56], [-4.8, 5.22, 13.21], [-4.8, 0.68, 13.48], [-6.72, 6.98, 14.33], [-6.72, 1.95, 14.58], [-4.8, 9.27, 15.23], [-4.8, 4.24, 15.48], [-6.72, 10.54, 16.33], [-6.72, 6.0, 16.6], [-4.8, 7.75, 17.25], [-6.72, 2.14, 18.28], [-4.8, 0.39, 18.93], [-4.8, 4.93, 19.2], [-6.72, 9.85, 20.05], [-6.72, 3.66, 20.3], [-4.8, 7.56, 20.95], [-4.8, 1.37, 21.2], [-6.72, 6.29, 22.05], [-6.72, 10.83, 22.32], [-4.8, 9.08, 22.97], [-6.44, 3.4, 23.98], [-4.62, 5.62, 24.75], [-4.6, 0.15, 25.38], [-6.61, 7.02, 25.62], [-6.72, 2.15, 26.04], [-4.02, 10.25, 27.38], [-4.67, 4.42, 27.03], [-5.85, 11.11, 29.02], [-7.57, 5.83, 28.36], [-4.68, 7.56, 29.26], [-2.89, 2.08, 6.83], [-0.97, 0.43, 7.52], [-0.97, 4.95, 7.57], [-2.88, 9.77, 8.64], [-2.89, 3.83, 8.76], [-0.96, 7.6, 9.51], [-0.96, 1.31, 9.79], [-2.88, 6.25, 10.54], [-2.89, 10.8, 10.88], [-0.97, 9.02, 11.56], [-2.88, 3.47, 12.56], [-0.96, 5.22, 13.21], [-0.96, 0.68, 13.48], [-2.88, 6.98, 14.33], [-2.88, 1.95, 14.58], [-0.96, 9.27, 15.23], [-0.96, 4.24, 15.48], [-2.88, 10.54, 16.33], [-2.88, 6.0, 16.6], [-0.96, 7.75, 17.25], [-2.88, 2.14, 18.28], [-0.96, 0.39, 18.93], [-0.96, 4.93, 19.2], [-2.88, 9.85, 20.05], [-2.88, 3.66, 20.3], [-0.96, 7.56, 20.95], [-0.96, 1.37, 21.2], [-2.88, 6.29, 22.05], [-2.88, 10.83, 22.32], [-0.96, 9.08, 22.97], [-2.78, 3.51, 23.84], [-0.68, 5.22, 24.54], [-0.91, 0.62, 25.26], [-2.87, 7.19, 25.86], [-2.74, 2.29, 25.92], [-11.34, 8.84, 26.19], [-1.04, 4.13, 26.83], [-2.51, 0.85, 28.79], [-2.83, 5.82, 27.89], [-1.01, 8.61, 28.81], [-10.57, 2.08, 6.83], [-8.65, 0.43, 7.52], [-8.65, 4.95, 7.57], [-10.56, 9.77, 8.64], [-10.56, 3.83, 8.76], [-8.64, 7.6, 9.51], [-8.64, 1.31, 9.79], [-10.56, 6.25, 10.54], [-10.57, 10.8, 10.88], [-8.64, 9.02, 11.56], [-10.56, 3.47, 12.56], [-8.64, 5.22, 13.21], [-8.64, 0.68, 13.48], [-10.56, 6.98, 14.33], [-10.56, 1.95, 14.58], [-8.64, 9.27, 15.23], [-8.64, 4.24, 15.48], [-10.56, 10.54, 16.33], [-10.56, 6.0, 16.6], [-8.64, 7.75, 17.25], [-10.56, 2.14, 18.28], [-8.64, 0.39, 18.93], [-8.64, 4.93, 19.2], [-10.56, 9.85, 20.05], [-10.56, 3.66, 20.3], [-8.64, 7.56, 20.95], [-8.64, 1.37, 21.2], [-10.56, 6.29, 22.05], [-10.56, 10.83, 22.32], [-8.64, 9.08, 22.97], [-10.53, 3.41, 23.99], [-8.16, 5.45, 24.54], [-8.69, 0.63, 25.2], [-10.35, 6.63, 25.94], [-10.64, 2.11, 26.07], [-8.75, 9.91, 27.0], [-8.33, 3.99, 26.7], [-9.95, 0.18, 28.85], [-10.22, 4.99, 29.09], [-8.35, 8.38, 29.48], [-9.43, 9.89, 41.17], [-8.09, 8.63, 38.56], [-9.43, 9.89, 35.97], [-8.01, 8.64, 33.43], [-9.36, 10.08, 30.89], [-6.36, 9.14, 41.17], [-5.02, 7.88, 38.56], [-6.36, 9.14, 35.97], [-4.96, 7.91, 33.35], [-6.22, 9.12, 30.43], [-3.29, 8.39, 41.17], [-1.95, 7.13, 38.56], [-3.29, 8.39, 35.97], [-1.88, 7.09, 33.29], [-2.88, 8.42, 30.65], [-10.2, 1.66, 41.17], [-8.86, 0.4, 38.56], [-10.2, 1.66, 35.97], [-8.81, 0.41, 33.36], [-10.1, 2.05, 30.47], [-7.13, 0.91, 41.17], [-5.79, 10.87, 38.56], [-7.13, 0.91, 35.97], [-5.76, 10.84, 33.32], [-7.07, 1.11, 30.84], [-4.05, 0.17, 41.17], [-2.72, 10.12, 38.56], [-4.05, 0.17, 35.97], [-2.66, 10.13, 33.18], [-3.99, 0.27, 30.71], [-0.98, 10.64, 41.17], [-11.16, 9.38, 38.56], [-0.98, 10.64, 35.97], [-11.14, 9.35, 33.22], [-0.68, 10.81, 29.78], [-10.96, 4.65, 41.17], [-9.63, 3.39, 38.56], [-10.96, 4.65, 35.97], [-9.53, 3.36, 33.48], [-11.27, 4.54, 31.49], [-7.89, 3.91, 41.17], [-6.56, 2.64, 38.56], [-7.89, 3.91, 35.97], [-6.51, 2.64, 33.43], [-7.82, 3.95, 30.8], [-4.82, 3.16, 41.17], [-3.49, 1.9, 38.56], [-4.82, 3.16, 35.97], [-3.49, 1.86, 33.33], [-4.82, 3.25, 30.87], [-1.75, 2.41, 41.17], [-0.42, 1.15, 38.56], [-1.75, 2.41, 35.97], [-0.34, 1.14, 33.01], [-1.82, 2.47, 30.62], [-8.66, 6.9, 41.17], [-7.33, 5.64, 38.56], [-8.66, 6.9, 35.97], [-7.29, 5.63, 33.46], [-8.78, 6.7, 31.16], [-5.59, 6.15, 41.17], [-4.25, 4.89, 38.56], [-5.59, 6.15, 35.97], [-4.29, 4.91, 33.46], [-5.66, 6.04, 30.89], [-2.52, 5.4, 41.17], [-1.18, 4.14, 38.56], [-2.52, 5.4, 35.97], [-1.36, 4.04, 33.63], [-2.63, 5.3, 30.97], [-0.22, 7.65, 41.17], [-10.4, 6.38, 38.56], [-0.22, 7.65, 35.97], [-10.38, 6.42, 33.58], [-0.08, 7.32, 30.6]], "relaxed_positions_A": [[-6.73, 2.08, 6.83], [-4.81, 0.43, 7.52], [-4.81, 4.95, 7.57], [-6.72, 9.77, 8.64], [-6.73, 3.83, 8.76], [-4.8, 7.6, 9.51], [-4.8, 1.31, 9.79], [-6.72, 6.25, 10.54], [-6.73, 10.8, 10.88], [-4.8, 9.02, 11.56], [-6.72, 3.47, 12.56], [-4.8, 5.22, 13.21], [-4.8, 0.68, 13.48], [-6.72, 6.98, 14.33], [-6.72, 1.95, 14.58], [-4.8, 9.27, 15.23], [-4.8, 4.24, 15.48], [-6.72, 10.54, 16.33], [-6.72, 6.0, 16.6], [-4.8, 7.75, 17.25], [-6.72, 2.14, 18.28], [-4.8, 0.39, 18.93], [-4.8, 4.93, 19.2], [-6.72, 9.85, 20.05], [-6.72, 3.66, 20.3], [-4.8, 7.56, 20.95], [-4.8, 1.37, 21.2], [-6.72, 6.29, 22.05], [-6.72, 10.83, 22.32], [-4.8, 9.08, 22.97], [-6.37, 3.49, 24.06], [-4.81, 5.52, 24.79], [-4.76, 0.45, 25.14], [-6.65, 7.0, 25.67], [-6.53, 2.25, 26.13], [-5.11, 9.82, 26.72], [-4.62, 4.51, 27.14], [-5.41, 11.2, 29.04], [-7.86, 6.1, 28.53], [-4.47, 7.55, 29.7], [-2.89, 2.08, 6.83], [-0.97, 0.43, 7.52], [-0.97, 4.95, 7.57], [-2.88, 9.77, 8.64], [-2.89, 3.83, 8.76], [-0.96, 7.6, 9.51], [-0.96, 1.31, 9.79], [-2.88, 6.25, 10.54], [-2.89, 10.8, 10.88], [-0.97, 9.02, 11.56], [-2.88, 3.47, 12.56], [-0.96, 5.22, 13.21], [-0.96, 0.68, 13.48], [-2.88, 6.98, 14.33], [-2.88, 1.95, 14.58], [-0.96, 9.27, 15.23], [-0.96, 4.24, 15.48], [-2.88, 10.54, 16.33], [-2.88, 6.0, 16.6], [-0.96, 7.75, 17.25], [-2.88, 2.14, 18.28], [-0.96, 0.39, 18.93], [-0.96, 4.93, 19.2], [-2.88, 9.85, 20.05], [-2.88, 3.66, 20.3], [-0.96, 7.56, 20.95], [-0.96, 1.37, 21.2], [-2.88, 6.29, 22.05], [-2.88, 10.83, 22.32], [-0.96, 9.08, 22.97], [-2.76, 3.3, 24.03], [-0.93, 5.07, 24.51], [-0.87, 0.54, 25.69], [-2.65, 7.09, 25.73], [-2.74, 2.16, 26.23], [-10.38, 9.12, 25.78], [-0.98, 4.09, 26.84], [-1.63, 1.36, 29.34], [-2.67, 5.88, 27.8], [-0.71, 9.12, 29.6], [-10.57, 2.08, 6.83], [-8.65, 0.43, 7.52], [-8.65, 4.95, 7.57], [-10.56, 9.77, 8.64], [-10.56, 3.83, 8.76], [-8.64, 7.6, 9.51], [-8.64, 1.31, 9.79], [-10.56, 6.25, 10.54], [-10.57, 10.8, 10.88], [-8.64, 9.02, 11.56], [-10.56, 3.47, 12.56], [-8.64, 5.22, 13.21], [-8.64, 0.68, 13.48], [-10.56, 6.98, 14.33], [-10.56, 1.95, 14.58], [-8.64, 9.27, 15.23], [-8.64, 4.24, 15.48], [-10.56, 10.54, 16.33], [-10.56, 6.0, 16.6], [-8.64, 7.75, 17.25], [-10.56, 2.14, 18.28], [-8.64, 0.39, 18.93], [-8.64, 4.93, 19.2], [-10.56, 9.85, 20.05], [-10.56, 3.66, 20.3], [-8.64, 7.56, 20.95], [-8.64, 1.37, 21.2], [-10.56, 6.29, 22.05], [-10.56, 10.83, 22.32], [-8.64, 9.08, 22.97], [-10.52, 3.33, 24.04], [-8.47, 5.58, 24.73], [-8.41, 0.7, 25.24], [-10.37, 6.69, 26.08], [-10.41, 2.24, 26.19], [-8.06, 10.15, 27.07], [-8.35, 4.1, 26.8], [-9.57, 0.66, 29.32], [-10.48, 5.17, 29.24], [-8.13, 8.56, 29.92], [-9.72, 9.94, 41.37], [-8.38, 8.68, 38.76], [-9.72, 9.94, 36.17], [-8.29, 8.72, 33.56], [-10.08, 9.89, 30.68], [-6.65, 9.19, 41.37], [-5.31, 7.93, 38.76], [-6.65, 9.19, 36.17], [-5.22, 7.91, 33.57], [-5.91, 9.35, 30.64], [-3.58, 8.44, 41.37], [-2.24, 7.18, 38.76], [-3.58, 8.44, 36.17], [-2.15, 7.18, 33.59], [-2.77, 8.85, 30.97], [-10.49, 1.71, 41.37], [-9.15, 0.45, 38.76], [-10.49, 1.71, 36.17], [-9.18, 0.41, 33.43], [-11.06, 1.95, 30.6], [-7.42, 0.96, 41.37], [-6.08, 10.92, 38.76], [-7.42, 0.96, 36.17], [-6.06, 10.9, 33.4], [-7.34, 0.98, 30.41], [-4.34, 0.22, 41.37], [-3.01, 10.18, 38.76], [-4.34, 0.22, 36.17], [-3.01, 10.22, 33.57], [-3.61, 0.52, 30.68], [-1.27, 10.69, 41.37], [-11.45, 9.43, 38.76], [-1.27, 10.69, 36.17], [-11.43, 9.45, 33.54], [-0.26, 10.85, 27.96], [-11.25, 4.7, 41.37], [-9.92, 3.44, 38.76], [-11.25, 4.7, 36.17], [-9.83, 3.34, 33.73], [-11.38, 4.59, 31.74], [-8.18, 3.96, 41.37], [-6.85, 2.7, 38.76], [-8.18, 3.96, 36.17], [-6.88, 2.61, 33.48], [-8.26, 3.9, 30.92], [-5.11, 3.21, 41.37], [-3.78, 1.95, 38.76], [-5.11, 3.21, 36.17], [-3.82, 1.93, 33.51], [-5.23, 3.21, 30.97], [-2.04, 2.46, 41.37], [-0.7, 1.2, 38.76], [-2.04, 2.46, 36.17], [-0.71, 1.25, 33.52], [-2.3, 3.07, 30.94], [-8.95, 6.95, 41.37], [-7.61, 5.69, 38.76], [-8.95, 6.95, 36.17], [-7.58, 5.64, 33.65], [-9.02, 6.78, 31.34], [-5.88, 6.2, 41.37], [-4.54, 4.94, 38.76], [-5.88, 6.2, 36.17], [-4.61, 4.9, 33.58], [-6.08, 6.1, 30.95], [-2.81, 5.45, 41.37], [-1.47, 4.19, 38.76], [-2.81, 5.45, 36.17], [-1.65, 4.15, 33.8], [-3.14, 5.82, 31.09], [-0.51, 7.7, 41.37], [-10.69, 6.44, 38.76], [-0.51, 7.7, 36.17], [-10.64, 6.5, 33.8], [-0.38, 7.18, 30.91]], "largest_force_eV_per_A": 0.05}, "notes_on_the_results": {"warnings": ["The joined cell has rearranged, moving an atom of S in Sb₂S₃ by 2.9 Å and an atom of Mg in Mg by 3.1 Å, and another search could end elsewhere.", "The crystals have begun to react or mix, and the values include that. These atoms have lost at least half of their shortest bonds to their own crystal, and are bonded to the other: 5 S of Sb₂S₃ (from Sb to Mg), 3 Sb of Sb₂S₃ (from S to Mg) and 1 Mg of Mg (from Mg to S)."]}, "run_times": ["structure search with the learned potential PET-MAD and D3 (195 atoms): 428 s on 16 vCPUs (AMD EPYC).", "r²SCAN+rVV10 potentials and edges of a bulk crystal in our DFT code (20 atoms): 6 s on 16 vCPUs (AMD EPYC).", "HSE06 band edges of a bulk crystal in our DFT code (20 atoms): 18 s on 16 vCPUs (AMD EPYC).", "r²SCAN+rVV10 relaxation of a slab in our DFT code, 3 runs (75 to 195 atoms): 101 to 2,560 s each on 16 vCPUs (AMD EPYC, Intel Xeon).", "r²SCAN+rVV10 single point of a slab in our DFT code, 3 runs (75 to 195 atoms): 154 to 888 s each on 16 vCPUs (AMD EPYC, Intel Xeon)."]}